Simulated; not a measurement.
{"material": "Pm-3m TmTl(111) on P-3m1 SrMg₂Sb₂(0001)", "family": "metals on semiconductors and insulators", "design": {"substrate": "SrMg2Sb2", "film": "TmTl", "fit": 1}, "method": "One abrupt interface between two stoichiometric slabs in vacuum, at 0 K, with the film strained to the substrate. Indices are on the axes of each space group's standard setting. Each crystal was relaxed beforehand in r²SCAN+rVV10 in VASP. The learned potential PET-MAD ranked its faces and endings, and with D3 chose the arrangement, and but for magnetic metals and some other magnets set the film's thinning and inner displacements and each slab's far face, which DFT holds as they are. r²SCAN+rVV10 in our DFT code (PAW, 480 eV, dipole correction) relaxed up to 6 Å on each side of the interface, and the same atoms of each slab alone, for up to three pairs of endings. The values are those of the pair with the highest work of separation less the cost of its two cuts, which is the potential's less what the bare slabs gain in DFT. Band edges are those of the unstrained bulk crystals in HSE06, plus any spin–orbit shift from r²SCAN in VASP, lined up by the atoms' potentials in each slab's middle, and followed to the interface along any field there.", "check_against_measurements": {"summary": "The barriers were compared with published measurements on 249 pairs, whatever face was measured and with a pair's two barriers related by its measured gap, and were 0.45 eV off for electrons and 0.53 for holes (root mean square), with the largest misses on wide gaps. Their differences between two substrates under one metal beat predicting none, though for electrons only narrowly without the gaps of over 5 eV, but those between two metals on one substrate didn't: they were 0.44 eV off against 0.38, though 70% of those measured at 0.2 eV or more had the right sign. The works were compared with those of 62 pairs, mostly from liquid drops on ceramics or glass and then raised by 28% (the median by which the solid metals' calculated surface energies exceed their liquids' measured surface tensions), and were 0.76 J/m² too high on average, most of all on nitrides, SiC and diamond, and their differences were worse than predicting none (1.04 against 0.54 J/m²). The dipole is unchecked. Where two metals' barriers were calculated to differ by 0.65 eV or more, the measured difference was typically a third of that, so a ranking of metals is the calculation's, and may not hold in real contacts. The 25 electron barriers that were calculated at 0.6 eV or less, with 1.5 eV or more for holes, were 0.5 eV too low on average. About a fifth of the library was added after this comparison: most of its magnets, ordered alloys and semimetals, every crystal of over 24 atoms, and those with Pr, Nd or a noble gas. Eleven electron barriers with those metals, seven of them Cr's, were then 0.77 eV off, or 0.43 without Cr on BN, which was 2.2 eV too low. Three more were stopped unfinished.", "properties": {"electron barrier": {"bar": "missed, with an error in a change of substrate of 0.63 eV, against a bar of 0.40 and 1.31 for predicting no change", "least_change_taken_as_resolved": "0.65 eV"}, "hole barrier": {"bar": "missed, with an error in a change of substrate of 0.80 eV, against a bar of 0.40 and 1.71 for predicting no change", "least_change_taken_as_resolved": "0.8 eV"}}, "failed": {"a barrier's change between two metals on one substrate": "an error of 0.44 eV, against a bar of 0.40 and 0.38 for predicting no change", "work of separation": "an error in a change of 1.04 J/m², against a bar of 0.45 and 0.54 for predicting no change"}}, "known_limit": "Against measurements of liquid metals on crystals with a gap, this method's works of separation did worse than predicting no change. They are those of ideal, clean faces, and can be many times the measured ones, above all on diamond, SiC and nitrides. Where our DFT code holds a lanthanide's 4f shell in the core, it uses pslibrary's PAW files with an added f projector. That projector was set by agreement with VASP, so a repeat in VASP isn't wholly independent.", "warnings": ["The 4f electrons of Tm are held in the core, as for a trivalent atom, by pslibrary's PAW files with an added f projector that was set by agreement with VASP.", "Nothing tests how far the two crystals would react in time, or whether this interface could be grown. Other faces, endings or oxygen contents can give very different values."], "caution": "Some of these results are doubtful; see the notes after them.", "substrate": {"formula": "SrMg2Sb2", "space_group": "P-3m1", "lattice_lengths_A": [4.714, 4.714, 7.824], "face": "(0001)", "cells_in_the_ending": 1, "outer_planes_before_relaxing": "Mg, Sb at 0.9 Å, Sr at 2.9 Å", "on_the_relaxed_bare_face": "each element's outermost atom lies at a depth of 0.0 Å for Mg, 0.6 Å for Sb and 2.7 Å for Sr", "hse06_gap_eV": 1.29, "r2scan_rvv10_gap_without_spin_orbit_coupling_eV": 1.3, "spin_orbit_coupling_included": true, "bare_ionisation_energy_eV": 4.08, "bare_electron_affinity_eV": 2.78}, "film": {"formula": "TmTl", "space_group": "Pm-3m", "lattice_lengths_A": [3.707, 3.707, 3.707], "face": "(111)", "cells_in_the_ending": 1, "outer_planes_before_relaxing": "Tm, Tl at 1.1 Å, Tm at 2.1 Å", "on_the_relaxed_bare_face": "each element's outermost atom lies at a depth of 0.0 Å for Tm and 0.4 Å for Tl", "note": "The lattice lengths are the unstrained crystal's, and the bare levels the strained film's.", "bare_work_function_eV": 3.14}, "fit": "3 cells of TmTl(111) on 4 of SrMg₂Sb₂(0001), with [11-2] along [11-20], in 77.0 Å² and 96 atoms; the film is strained by +3.8% and +3.8% in the plane and −2.1% along its normal", "values": {"electron_barrier_eV": 0.61, "hole_barrier_eV": 0.69, "work_of_separation_J_per_m2": 1.32, "shortest_distance_across_A": 2.94, "interface_dipole_eV": -0.25}, "standard_errors": {}, "definitions": {"electron_barrier_eV": "The substrate's conduction edge less the Fermi level.", "hole_barrier_eV": "The Fermi level less the substrate's valence edge.", "work_of_separation_J_per_m2": "The energy to part the interface into two relaxed slabs, with the film still strained.", "shortest_distance_across_A": "The shortest distance between an atom of the substrate and one of the film.", "interface_dipole_eV": "How far joining raises the film's levels against the substrate's, from where a common vacuum level puts them."}, "search": ["the learned potential PET-MAD, with D3's dispersion, relaxed 32 placings of 2 pairs of endings, and has a work of separation of 1.28 J/m² for this one", "SrMg₂Sb₂ ends, before relaxing and in one cell of its face, in Mg, Sb at 0.9 Å, Sr at 2.9 Å", "TmTl ends, before relaxing and in one cell of its face, in Tm, Tl at 1.1 Å, Tm at 2.1 Å", "the potential has no spin, and was given Y in place of Tm"], "other_endings": ["in the same DFT with TmTl ending in Tl, Tm at 1.1 Å, Tl at 2.1 Å, which ranks 0.48 J/m² behind: electron barrier 0.59 eV, hole barrier 0.70 eV, dipole +0.71 eV and work of separation 0.84 J/m², with a bare work function of 4.09 eV for TmTl and Tl–Mg nearest across (its joined cell's furthest atom, of Tl, moved 1.00 Å)"], "bonding": "shortest distance across 2.94 Å (Tl–Mg, the film's atom first); contacts within 1.17 times their covalent radii and 0.7 Å of both atoms' shortest: Tl–Mg 3.9 per nm² at 2.94–3.21 Å, Tm–Sb 5.2 per nm² at 2.99–3.19 Å, Tm–Mg 14.3 per nm² at 3.27–3.71 Å", "structure": {"cell_A": [[9.427, 0.0, 0.0], [-4.714, 8.164, 0.0], [0.0, 0.0, 48.0]], "symbols": "Mg Sb Sr Sb Mg Mg Sb Sr Sb Mg Mg Sb Sr Sb Mg Mg Sb Sr Sb Mg Mg Sb Sr Sb Mg Mg Sb Sr Sb Mg Mg Sb Sr Sb Mg Mg Sb Sr Sb Mg Mg Sb Sr Sb Mg Mg Sb Sr Sb Mg Mg Sb Sr Sb Mg Mg Sb Sr Sb Mg Tl Tm Tl Tm Tl Tm Tl Tm Tl Tm Tl Tm Tl Tm Tl Tm Tl Tm Tl Tm Tl Tm Tl Tm Tl Tm Tl Tm Tl Tm Tl Tm Tl Tm Tl Tm", "substrate_atoms": 60, "positions_from_the_learned_potential_A": [[2.35, 1.36, 6.65], [-0.0, 2.72, 7.21], [0.0, 0.0, 9.31], [2.36, 1.36, 11.3], [-0.0, 2.72, 12.2], [2.36, 1.36, 14.2], [-0.0, 2.72, 15.1], [0.0, 0.0, 17.11], [2.36, 1.36, 19.13], [-0.0, 2.72, 20.03], [2.36, 1.36, 22.03], [-0.0, 2.72, 22.93], [4.74, 8.09, 24.96], [2.4, 1.21, 26.78], [0.49, 2.86, 27.96], [-0.0, 5.45, 6.65], [-2.36, 6.81, 7.21], [-2.35, 4.08, 9.31], [-0.0, 5.44, 11.3], [-2.36, 6.8, 12.2], [-0.0, 5.44, 14.2], [-2.36, 6.8, 15.1], [-2.36, 4.08, 17.11], [-0.0, 5.44, 19.13], [-2.36, 6.8, 20.03], [-0.0, 5.44, 22.03], [-2.36, 6.8, 22.93], [7.04, 4.13, 24.86], [-0.16, 5.56, 26.93], [-2.47, 4.38, 28.51], [7.07, 1.36, 6.65], [4.71, 2.72, 7.21], [4.72, 0.0, 9.31], [7.07, 1.36, 11.3], [4.71, 2.72, 12.2], [7.07, 1.36, 14.2], [4.71, 2.72, 15.1], [4.71, -0.0, 17.11], [7.07, 1.36, 19.13], [4.71, 2.72, 20.03], [7.07, 1.36, 22.03], [4.71, 2.72, 22.93], [0.04, 8.16, 24.86], [7.32, 1.54, 27.0], [4.69, 2.43, 27.73], [4.71, 5.45, 6.65], [2.35, 6.81, 7.21], [2.36, 4.08, 9.31], [4.71, 5.44, 11.3], [2.36, 6.8, 12.2], [4.71, 5.44, 14.2], [2.36, 6.8, 15.1], [2.36, 4.08, 17.11], [4.71, 5.44, 19.13], [2.36, 6.8, 20.03], [4.71, 5.44, 22.03], [2.36, 6.8, 22.93], [2.32, 4.08, 24.96], [4.56, 5.34, 27.1], [2.05, 7.02, 28.17], [6.38, 4.48, 41.35], [4.8, 7.19, 40.36], [-1.48, 7.19, 39.55], [6.37, 4.47, 38.23], [4.81, 7.2, 37.19], [-1.48, 7.2, 36.11], [6.37, 4.48, 35.06], [4.7, 7.19, 33.91], [-1.66, 7.43, 32.83], [6.58, 4.61, 31.85], [5.04, 7.33, 30.58], [-1.5, 7.54, 29.1], [1.66, 7.2, 41.35], [4.8, 1.75, 40.36], [7.95, 1.75, 39.55], [1.66, 7.19, 38.23], [4.81, 1.76, 37.19], [7.94, 1.76, 36.11], [1.66, 7.2, 35.06], [4.87, 1.77, 33.89], [8.06, 1.8, 33.04], [1.42, 7.04, 31.78], [4.67, 1.79, 30.67], [7.63, 1.49, 30.04], [1.66, 1.76, 41.35], [0.09, 4.47, 40.36], [3.23, 4.47, 39.55], [1.66, 1.75, 38.23], [0.09, 4.48, 37.19], [3.23, 4.48, 36.11], [1.66, 1.76, 35.06], [0.07, 4.57, 33.99], [3.21, 4.45, 33.0], [1.55, 1.97, 31.65], [0.0, 4.46, 30.42], [3.56, 4.68, 29.93]], "relaxed_positions_A": [[2.35, 1.36, 6.65], [-0.0, 2.72, 7.21], [0.0, 0.0, 9.31], [2.36, 1.36, 11.3], [0.0, 2.72, 12.2], [2.36, 1.36, 14.2], [0.0, 2.72, 15.1], [0.0, 0.0, 17.11], [2.36, 1.36, 19.13], [0.0, 2.72, 20.03], [2.36, 1.36, 22.03], [0.0, 2.72, 22.93], [4.73, 8.08, 24.99], [2.4, 1.17, 26.86], [0.5, 2.86, 28.02], [-0.0, 5.45, 6.65], [-2.36, 6.81, 7.21], [-2.35, 4.08, 9.31], [0.0, 5.44, 11.3], [-2.36, 6.8, 12.2], [0.0, 5.44, 14.2], [-2.36, 6.8, 15.1], [-2.36, 4.08, 17.11], [0.0, 5.44, 19.13], [-2.36, 6.8, 20.03], [0.0, 5.44, 22.03], [-2.36, 6.8, 22.93], [7.03, 4.13, 24.89], [-0.19, 5.58, 27.01], [-2.51, 4.46, 28.57], [7.07, 1.36, 6.65], [4.71, 2.72, 7.21], [4.72, 0.0, 9.31], [7.07, 1.36, 11.3], [4.71, 2.72, 12.2], [7.07, 1.36, 14.2], [4.71, 2.72, 15.1], [4.71, 0.0, 17.11], [7.07, 1.36, 19.13], [4.71, 2.72, 20.03], [7.07, 1.36, 22.03], [4.71, 2.72, 22.93], [0.03, 8.15, 24.89], [7.32, 1.52, 27.05], [4.69, 2.43, 27.79], [4.71, 5.45, 6.65], [2.35, 6.81, 7.21], [2.36, 4.08, 9.31], [4.71, 5.44, 11.3], [2.36, 6.8, 12.2], [4.71, 5.44, 14.2], [2.36, 6.8, 15.1], [2.36, 4.08, 17.11], [4.71, 5.44, 19.13], [2.36, 6.8, 20.03], [4.71, 5.44, 22.03], [2.36, 6.8, 22.93], [2.29, 4.04, 24.97], [4.49, 5.29, 27.12], [2.08, 6.96, 28.24], [6.4, 4.53, 41.24], [4.82, 7.24, 40.26], [-1.46, 7.25, 39.44], [6.39, 4.52, 38.12], [4.83, 7.25, 37.08], [-1.46, 7.25, 36.0], [6.39, 4.53, 34.95], [4.75, 7.28, 33.86], [-1.58, 7.47, 32.79], [6.68, 4.74, 31.83], [5.06, 7.4, 30.59], [-1.45, 7.57, 29.16], [1.68, 7.25, 41.24], [4.82, 1.8, 40.26], [7.97, 1.8, 39.44], [1.68, 7.25, 38.12], [4.83, 1.81, 37.08], [7.96, 1.81, 36.0], [1.68, 7.25, 34.95], [4.89, 1.88, 33.87], [8.08, 1.87, 32.96], [1.42, 7.08, 31.74], [4.67, 1.79, 30.73], [7.64, 1.53, 30.02], [1.68, 1.81, 41.24], [0.11, 4.52, 40.26], [3.25, 4.52, 39.44], [1.68, 1.8, 38.12], [0.11, 4.53, 37.08], [3.25, 4.53, 36.0], [1.68, 1.81, 34.95], [0.11, 4.58, 33.96], [3.19, 4.55, 32.95], [1.6, 1.99, 31.61], [0.13, 4.56, 30.39], [3.69, 4.71, 29.97]], "largest_force_eV_per_A": 0.038}, "notes_on_the_results": {"warnings": ["The joined cell has rearranged, moving an atom of Mg in SrMg₂Sb₂ by 2.5 Å, and another search could end elsewhere."]}, "run_times": ["structure search with the learned potential PET-MAD and D3 (96 atoms): 113 s on 16 vCPUs (AMD EPYC).", "r²SCAN+rVV10 potentials and edges of a bulk crystal in our DFT code (5 atoms): 6 s on 16 vCPUs (AMD EPYC).", "HSE06 band edges of a bulk crystal in our DFT code (5 atoms): 12 s on 16 vCPUs (AMD EPYC).", "r²SCAN+rVV10 relaxation of a slab in our DFT code, 5 runs (36 to 96 atoms): 38 to 319 s each on 16 vCPUs (Intel Xeon).", "r²SCAN+rVV10 single point of a slab in our DFT code, 5 runs (36 to 96 atoms): 57 to 303 s each on 16 vCPUs (Intel Xeon)."]}